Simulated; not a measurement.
{"series": "Single impacts of O at 25 eV on bare Cu(111), along the normal", "what_changes": "the aim", "about": "These values are gathered from the members' own records, and the series may have further members that aren't given here. A pair of members is compared in the methods that have both. The methods disagree on it if two put it in opposite orders, each by more than any stated margin, and it's otherwise too close to tell if one is within that margin. Signs are counted likewise. A percentage is null where the mean size is within the margin. Agreement between methods doesn't show that they're right.", "quantities": [{"quantity": "the share of its energy that the projectile takes away, in %", "methods_and_checks": ["Each value is from one trajectory of a neutral atom into a slab at rest, by Born–Oppenheimer dynamics in VASP in the functional that is named. It hasn't been checked against measurements. The periodic cells are small, which can change what leaves and the damage. Such cells were tested against much larger ones with Ar, on a learned potential. Where either cell lost an atom off its top, both lost as many in about 70%. The counts of broken bonds differed by 28% of their mean. Bonds are judged by distance."], "members": [{"member": "a point 0.1 Å from the highest Cu atom", "note": "In r²SCAN: The O is reflected, and keeps 9.02 eV (36.1% of its energy). Nothing else leaves within 172 fs. No bond is left broken or new. Its own record lists a doubt.", "r²SCAN": 36.1}, {"member": "point 1 of an evenly scattered sequence", "note": "In r²SCAN: The O is reflected, and keeps 9.70 eV (38.8% of its energy). Nothing else leaves within 526 fs. No bond is left broken or new. Its own record lists a doubt.", "r²SCAN": 38.8}]}, {"quantity": "the projectile's greatest depth beneath the host's highest atom, in Å", "methods_and_checks": ["Each value is from one trajectory of a neutral atom into a slab at rest, by Born–Oppenheimer dynamics in VASP in the functional that is named. It hasn't been checked against measurements."], "members": [{"member": "a point 0.1 Å from the highest Cu atom", "note": "Its own record lists a doubt.", "r²SCAN": -1.01}, {"member": "point 1 of an evenly scattered sequence", "note": "Its own record lists a doubt.", "r²SCAN": -0.48}]}, {"quantity": "the greatest kinetic energy of any of the slab's atoms, in eV", "methods_and_checks": ["Each value is from one trajectory of a neutral atom into a slab at rest, by Born–Oppenheimer dynamics in VASP in the functional that is named. It hasn't been checked against measurements."], "members": [{"member": "a point 0.1 Å from the highest Cu atom", "note": "Its own record lists a doubt.", "r²SCAN": 16.33}, {"member": "point 1 of an evenly scattered sequence", "note": "Its own record lists a doubt.", "r²SCAN": 8.48}]}, {"quantity": "the potential energy at the step with the greatest force on the projectile, in eV", "methods_and_checks": ["Single points in VASP on structures from one r²SCAN trajectory for each member, counted from the slab at rest and the projectile far away. All the methods share those structures, and what an impact leaves is partly chance, so their agreement doesn't make a jump between members a trend. No such energy has been checked against a measurement."], "members": [{"member": "a point 0.1 Å from the highest Cu atom", "note": "Its own record lists a doubt.", "r²SCAN": 19.91, "r²SCAN+rVV10": 19.8, "PBEsol": 18.81, "RPBE": 20.43}, {"member": "point 1 of an evenly scattered sequence", "note": "Its own record lists a doubt.", "r²SCAN": 10.3, "r²SCAN+rVV10": 10.19, "PBEsol": 9.36, "RPBE": 11.03}], "agreement": {"margin": 0.2, "all methods": {"on_each_member's_sign": {"agree": 2, "disagree": 0}, "on_each_pair's_order": {"agree": 1, "disagree": 0}}, "r²SCAN+rVV10 against r²SCAN": {"on_each_member's_sign": {"agree": 2, "disagree": 0}, "on_each_pair's_order": {"agree": 1, "disagree": 0}, "mean_difference": -0.11, "mean_absolute_difference_as_percent_of_the_mean_size": 0.7, "mean_absolute_difference_in_changes_between_members_as_percent_of_their_mean_size": 0.0}, "PBEsol against r²SCAN": {"on_each_member's_sign": {"agree": 2, "disagree": 0}, "on_each_pair's_order": {"agree": 1, "disagree": 0}, "mean_difference": -1.02, "mean_absolute_difference_as_percent_of_the_mean_size": 6.8, "mean_absolute_difference_in_changes_between_members_as_percent_of_their_mean_size": 1.7}, "RPBE against r²SCAN": {"on_each_member's_sign": {"agree": 2, "disagree": 0}, "on_each_pair's_order": {"agree": 1, "disagree": 0}, "mean_difference": 0.625, "mean_absolute_difference_as_percent_of_the_mean_size": 4.1, "mean_absolute_difference_in_changes_between_members_as_percent_of_their_mean_size": 2.2}}}]}